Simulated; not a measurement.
{"reaction": "Si(OCH3)4 + HCOOH → Si(OCH3)3(OCHO) + CH3OH", "what": "Protolysis in the gas: the HCOO of HCOOH takes the place of CH3O on Si, and that leaves with its H.", "about": "One reaction of two uncharged molecules in the gas. The first is a precursor for atomic layer or chemical vapour deposition, a fragment of one or the product of its earlier exchanges, and the other a co-reactant, etchant, by-product or radical that it may meet. Such reactions run where doses overlap, and are only analogues of those on a surface. The reaction was listed by rule, so the same pair may react faster in another way, and its molecules may never have been made. Each is taken as a monomer, though some, such as BH3 and many of Al's, dimerise. Formulas show which atoms are joined, and no multiple bonds.", "method": {"program": "PySCF 2.15.1, in Gaussian basis sets with density fitting. Elements beyond Kr have scalar-relativistic core potentials, and lighter ones no relativity.", "search": "The learned potential OrbMol-v2 searched each molecule's shapes, conformers and spins. It sought the path from random guesses with the bonds half made, and by drawing the free molecules together, and followed each saddle down on both sides. Isomers of one complex are taken to interconvert freely.", "structures": "The lowest few forms of each molecule and the lowest path's saddles were relaxed in ωB97X-D3(BJ), in def2-TZVP with def2-SVP on C and H. So were that path's intermediates, and the reactants' complex and the deepest one where the potential binds them by over 34 kJ/mol, in one whole spin. That functional also gave the harmonic vibrations (by finite differences), the dipoles, the Mayer bond orders and the Hirshfeld charges, whose free atoms are spherical, spin-restricted Hartree–Fock ones.", "energies": "Single points on those structures in def2-TZVPD, with no counterpoise correction. ωB97M-V is the main method, and each molecule has the spin that is lowest in it. Open shells are unrestricted, and so is a singlet saddle, pair's complex or molecule with a partly filled d shell, where ωB97X-D3(BJ) finds that lower. Those states were tested for stability only in that functional, from which the others start. The d⁰ molecules of Cr, Ru and Os were tested too, unless a doubt says otherwise, but are taken as open shells only where all four functionals prefer that by 8 kJ/mol or more, since exact exchange favours it. Other singlet molecules are restricted and untested. r²SCAN has no exact exchange, and usually puts barriers too low. Spin–orbit coupling is left out, but for the levels of free O, OH and halogen atoms, which are from separate first-order PBE0 runs in our DFT code.", "CCSD(T)": "On restricted Hartree–Fock orbitals with a frozen core, in def2-TZVPP, plus MP2's change on going to def2-QZVPP. It isn't extrapolated to a complete basis. Transition metals' outer s and p shells, and the d shells of Ga to Br and In to I, are correlated in these valence bases with no counterpoise correction, which overbinds their saddles and complexes (by up to 26 kJ/mol, or 39%, in a few tests in MP2).", "thermal_terms": "Ideal gases at 1 bar, of rigid rotors with unscaled harmonic vibrations, each in one conformer. The entropy of modes under about 100 cm⁻¹ is damped by Grimme's formula. All the methods share these terms.", "rates": "Transition-state theory from the free reactants over each saddle, with Eckart's tunnelling. That is in series with their meeting, as hard spheres 5 Å across, and with the products' parting, by detailed balance with such a meeting (or for a single product, with its falling apart at kT/h). They're forward rates, in the limit of high pressure, with any complex in a steady state. An error of 10 kJ/mol changes one eightfold at 300 °C. The shared entropies' error can be tenfold too, and isn't in the spread."}, "known_errors": ["Against measurements on small molecules, ωB97M-V missed three of our five marks. Its reaction enthalpies are off by 7 kJ/mol on average (8%) in 27 cases with no transition metal, which passed, and by 20 (24%) in 14 with one, which missed. Its 16 rates of abstraction are off threefold on average, which passed. Its 12 other rates are off twentyfold, and their changes between like cases by 106%, which missed. The worst are its only two of transition metals: Ti(NMe2)4 with NH3 is ten million times too slow, for no known reason, and Fe(CO)4 with H2, which changes spin, 20,000 times too fast. Its 20 activation energies are off by 7 kJ/mol (42%), which missed. In that order CCSD(T), which lacks that Ti case, is off by 6%, 16%, elevenfold, eightfold and 21%. Four more cases have no calculated rate. Nearly all the rates are of silanes and germanes, and none is of Mo, W, Ru, Rh or Ir, nor of an exchange between centres, a silylation, an addition to an oxo or a transfer of O.", "In 47 random cases with a rate, most of them small, a separate search from other random starts gave one over ten times higher in 1 (2%), by 300,000 times, and over ten times lower in 2.", "DFT refines only the potential's lowest saddle for a stage, unless that fails. "], "molecules": {"Si(OCH3)4": {"spin": "singlet", "reacting_bonds": ["Si–O 1.63 Å, order 1.21"], "charges_e": ["Si +0.55"], "dipole_D": 0.01, "symmetry_number": 2}, "HCOOH": {"spin": "singlet", "reacting_bonds": ["H–O 0.97 Å, order 0.95"], "dipole_D": 1.52, "symmetry_number": 1}, "Si(OCH3)3(OCHO)": {"spin": "singlet", "reacting_bonds": ["Si–O 1.68 Å, order 1.01; summed over that group's 2 donor atoms, 1.07"], "charges_e": ["Si +0.57"], "dipole_D": 1.63, "symmetry_number": 1}, "CH3OH": {"spin": "singlet", "reacting_bonds": ["H–O 0.96 Å, order 0.98"], "dipole_D": 1.78, "symmetry_number": 1}}, "reaction_enthalpy_at_298_K_kJ_mol": {"ωB97M-V": 14.8, "PW6B95-D3(BJ)": 14.1, "PBE0-D3(BJ)": 15.8, "r²SCAN-D4": 15.7, "CCSD(T)": 14.5, "range": "1.7 kJ/mol, 11% of their mean size", "signs": "agree"}, "of_which_zero_point_kJ_mol": -1.4, "reaction_entropy_at_298_K_J_mol_K": 5.0, "ωB97M-V_reaction_free_energy_at_1_bar_kJ_mol": {"100 °C": 12.7, "200 °C": 11.7, "300 °C": 10.6, "400 °C": 9.4}, "paths": [{"whole_spin": "singlet", "tries": 200, "path": "The lowest found. A lower one may exist.", "stages": [{"saddle_between": "the reactants' complex and the products' complex, by descents on the potential, whose saddle is like this one", "imaginary_mode_cm-1": "56i", "enthalpy_over_the_free_reactants_at_298_K_kJ_mol": {"ωB97M-V": 29.5, "PW6B95-D3(BJ)": 30.1, "PBE0-D3(BJ)": 29.6, "r²SCAN-D4": 23.4, "range": "6.7 kJ/mol, 24% of their mean size", "signs": "agree"}, "of_which_zero_point_kJ_mol": 8.8, "entropy_at_298_K_J_mol_K": -212.7, "parting": ["Si–O 1.86 Å, order 0.70", "H–O 1.46 Å, order 0.28"], "forming": ["Si–O 1.83 Å, order 0.75", "H–O 1.03 Å, order 0.76"], "charge_on_the_first_reactants_atoms_e": 0.02, "structure_Å": "C 0.00 0.00 0.00; H 0.30 0.78 0.71; H 0.89 -0.57 -0.30; H -0.70 -0.68 0.52; O -0.58 0.55 -1.16; Si -1.60 1.85 -1.26; O -1.52 1.92 -2.93; C -0.50 1.37 -3.73; H -0.64 1.74 -4.76; H 0.50 1.66 -3.38; H -0.55 0.26 -3.74; O -3.36 2.38 -1.53; C -3.77 3.28 -2.58; H -4.79 3.63 -2.34; H -3.08 4.13 -2.64; H -3.77 2.73 -3.53; O -0.93 3.24 -0.68; C 0.12 3.90 -1.37; H -0.18 4.17 -2.40; H 1.02 3.27 -1.42; H 0.36 4.82 -0.82; O -2.28 1.36 0.37; C -3.15 1.90 1.15; H -3.07 1.58 2.21; O -4.04 2.68 0.81; H -3.79 2.64 -0.63"}], "lowest_complexes_found": [{"what": "the reactants' complex", "enthalpy_over_the_free_reactants_at_298_K_kJ_mol": {"ωB97M-V": -35.8, "PW6B95-D3(BJ)": -32.7, "PBE0-D3(BJ)": -37.2, "r²SCAN-D4": -37.6, "range": "4.9 kJ/mol, 14% of their mean size", "signs": "agree"}, "entropy_at_298_K_J_mol_K": -146.7, "parting": ["Si–O 1.65 Å, order 1.08", "H–O 1.00 Å, order 0.91"], "forming": ["Si–O 3.79 Å, order 0.00", "H–O 1.70 Å, order 0.08"], "charge_on_the_first_reactants_atoms_e": 0.09}]}], "rates": {"°C": [100, 200, 300, 400], "log10_rate_constant_cm3_per_molecule_and_s": {"ωB97M-V": [-21.5, -20.3, -19.4, -18.8], "PW6B95-D3(BJ)": [-21.6, -20.4, -19.5, -18.8], "PBE0-D3(BJ)": [-21.5, -20.3, -19.4, -18.8], "r²SCAN-D4": [-20.6, -19.6, -18.9, -18.3], "range": [1.0, 0.8, 0.6, 0.5]}, "ωB97M-V_log10_chance_per_collision": [-12.1, -10.9, -10.1, -9.5], "ωB97M-V_limited_at_300_°C_by": "a saddle", "ωB97M-V_tunnelling_factor_at_the_highest_saddle": [1.0, 1.0, 1.0, 1.0]}, "run_times": ["search over shapes, conformers and spins, with the learned potential OrbMol-v2, 4 runs (5 to 21 atoms): 12 to 170 s each on 4 vCPUs (AMD EPYC).", "ωB97X-D3(BJ) relaxations and vibrations, and single points in four functionals, in PySCF, 2 runs (20 to 21 atoms): 1,217 to 2,898 s each on 8 vCPUs (AMD EPYC, Intel Xeon).", "ωB97X-D3(BJ) relaxations and vibrations, and single points in four functionals, in PySCF, 2 runs (5 to 6 atoms): 31 to 63 s each on 4 vCPUs (AMD EPYC).", "search for a reaction's path, with the learned potential OrbMol-v2, 2 runs (26 atoms): 951 to 2,158 s each on 16 vCPUs (AMD EPYC, Intel Xeon).", "ωB97X-D3(BJ) saddle search and vibrations, and single points in four functionals, in PySCF (26 atoms): 2,486 s on 16 vCPUs (Intel Xeon).", "ωB97X-D3(BJ) relaxation of a complex, its vibrations, and single points in four functionals, in PySCF (26 atoms): 3,392 s on 16 vCPUs (Intel Xeon).", "CCSD(T) in a triple-zeta basis, and MP2 in that and a quadruple-zeta one, in PySCF, 2 runs (20 to 21 atoms): 3,160 to 3,633 s each on 32 vCPUs (AMD EPYC).", "CCSD(T) in a triple-zeta basis, and MP2 in that and a quadruple-zeta one, in PySCF, 2 runs (5 to 6 atoms): 21 to 26 s each on 4 vCPUs (AMD EPYC)."]}